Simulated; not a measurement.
{"formula": "Ba5Sb3F", "space_group": "I4/mcm", "property": "effective masses", "method": {"name": "r²SCAN+rVV10 without spin–orbit coupling or phonons, as the bare bands' conductivity masses, averaged over each edge's carriers at 300 K", "program": "The DFT code and BoltzTraP2 26.3.1", "known_error": "In our tests against HSE06 with spin–orbit coupling, r²SCAN's mean masses were 8% off for the electrons of 12 semiconductors and 13% off for the holes of nine, which were mostly too light."}, "notes": ["A carrier's mass is the harmonic mean over directions.", "The distance to the next band is the least at one k-point, among the states within 0.1 eV of the edge.", "Spin–orbit coupling on its heavy atoms can change the masses markedly.", "Spin–orbit coupling splits a degenerate valence top, and can make the holes' density-of-states mass lighter.", "Coordinates of k are in the reciprocal axes of the conventional cell.", "The remaining notes are on the crystal's structure and ground state.", "Without spin–orbit coupling, a narrow gap in r²SCAN+rVV10 of a compound of Sb, Te, Hg or Tl can be too wide as well as too narrow.", "With spin–orbit coupling a gap in r²SCAN+rVV10 is usually too narrow, so it needn't be nearer the real one than the gap without."], "values": {"electron_mass_mₑ": 0.39, "electron_masses_by_direction_mₑ": {"in the ab plane": 0.31, "along c": 0.77}, "electron_density_of_states_mass_mₑ": 0.43, "effective_density_of_conduction_states_at_300_K_per_cm3": 7.1e+18, "conduction_bottom_at": "zone-boundary point k = (0, 0, 1)", "distance_to_the_next_conduction_band_eV": 0.22, "hole_mass_mₑ": 0.64, "hole_masses_by_direction_mₑ": {"in the ab plane": 0.47, "along c": 2.5}, "hole_density_of_states_mass_mₑ": 1.2, "effective_density_of_valence_states_at_300_K_per_cm3": 3.2e+19, "valence_top_at": "Γ", "distance_to_the_next_valence_band_eV": 0.0}, "structure": {"cell": {"a": 9.401, "c": 15.391}, "sites": [["Ba", "4c", 0, 0, 0], ["Ba", "16l", 0.1532, 0.6532, 0.1426], ["Sb", "4a", 0, 0, 0.25], ["Sb", "8h", 0.3488, 0.8488, 0], ["F", "4b", 0, 0.5, 0.25]], "relaxed_in": "r²SCAN+rVV10", "starting_structure": "a guess, made by putting other elements into another crystal's structure, and relaxing or resizing it with learned potentials"}, "ground_state": {"method": "r²SCAN+rVV10", "program": "dft", "energy_above_hull_meV_per_atom": 0, "magnetic_order": "none"}, "notes_on_the_results": {"notes": ["Two bands meet at the valence top."]}, "run_times": {"this_property": ["r²SCAN+rVV10 single point with band energies, 6 runs (18 atoms, 32 k-points): from 9 s (bands at 12 k-points) to 83 s (bands at 320 k-points) on 16 vCPUs (AMD EPYC), summing to 5.4 min.", "BoltzTraP2, band interpolation and Boltzmann transport (18 atoms, 7 bands, 488 irreducible k-points): 5 s on 4 vCPUs (Intel Xeon).", "Together these used 87 vCPU-minutes."]}}